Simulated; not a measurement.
{"material": "Fd-3m La₂Zr₂O₇(110) on F-43m ZnS(110)", "family": "junctions of semiconductors and insulators", "design": {"substrate": "ZnS", "film": "La2Zr2O7", "fit": 1}, "method": "One abrupt interface between two stoichiometric slabs in vacuum, at 0 K, with the film strained to the substrate. Indices are on the axes of each space group's standard setting. Each crystal was relaxed beforehand in r²SCAN+rVV10 in VASP. The learned potential PET-MAD ranked its faces and endings, and with D3 chose the arrangement, and but for magnetic metals and some other magnets set the film's thinning and inner displacements and each slab's far face, which DFT holds as they are. r²SCAN+rVV10 in our DFT code (PAW, 480 eV, dipole correction) relaxed up to 6 Å on each side of the interface, and the same atoms of each slab alone, for up to three pairs of endings. The values are those of the pair with the highest work of separation less the cost of its two cuts, which is the potential's less what the bare slabs gain in DFT. Band edges are those of the unstrained bulk crystals in HSE06, plus any spin–orbit shift from r²SCAN in VASP, lined up by the atoms' potentials in each slab's middle, and followed to the interface along any field there.", "check_against_measurements": {"summary": "The valence offsets were compared with published measurements on 103 pairs, whatever face was measured, and the conduction offsets on 40, many of them derived from measured gaps. They were 0.91 and 0.93 eV off (root mean square). Half of the valence offsets were within 0.38 eV, but 19 missed by over 1 eV, and the worst by 3.9 eV. Sorted afterwards, those with a face that is said to be made neutral by a partly filled plane, or with a warning of a field, did no better than predicting no change, and those with a gap of over 6 eV were about 1.2 eV off. The work and the dipole are unchecked. About a fifth of the library was added after this comparison: most of its magnets, ordered alloys and semimetals, every crystal of over 24 atoms, and those with Pr, Nd or a noble gas.", "properties": {"valence offset": {"bar": "missed, with a mean error in a change of 0.92 eV, against a bar of 0.35 and 1.76 for predicting no change", "least_change_taken_as_resolved": "0.95 eV"}, "conduction offset": {"bar": "missed, with a mean error in a change of 0.70 eV, against a bar of 0.35 and 1.42 for predicting no change", "least_change_taken_as_resolved": "0.95 eV"}}}, "known_limit": "Our DFT code often warns that a k-mesh, which is shifted off Γ, lacks the crystal's symmetry. For 107 bulk crystals with that warning, the HSE06 gaps were within 0.1 eV of VASP's. Its effect on the slabs is untested.", "warnings": ["Nothing tests how far the two crystals would react in time, or whether this interface could be grown. Other faces, endings or oxygen contents can give very different values."], "caution": "Some of these results are doubtful; see the notes after them.", "substrate": {"formula": "ZnS", "space_group": "F-43m", "lattice_lengths_A": [5.37, 5.37, 5.37], "face": "(110)", "cells_in_the_ending": 1, "outer_planes_before_relaxing": "ZnS, ZnS at 1.9 Å", "on_the_relaxed_bare_face": "each element's outermost atom lies at a depth of 0.0 Å for S and 0.6 Å for Zn", "hse06_gap_eV": 3.4, "r2scan_rvv10_gap_without_spin_orbit_coupling_eV": 2.7, "spin_orbit_coupling_included": true, "bare_ionisation_energy_eV": 6.79, "bare_electron_affinity_eV": 3.39}, "film": {"formula": "La2Zr2O7", "space_group": "Fd-3m", "lattice_lengths_A": [10.784, 10.784, 10.784], "face": "(110)", "cells_in_the_ending": 1, "outer_planes_before_relaxing": "O₂, LaZr at 0.3 Å, O₂ at 0.7 Å, La₂Zr₂O₆ at 2.2 Å (the cut goes through a plane of O₄, and leaves it partly filled, with O₂)", "on_the_relaxed_bare_face": "each element's outermost atom lies at a depth of 0.0 Å for O, 0.2 Å for La and 0.3 Å for Zr", "note": "The lattice lengths are the unstrained crystal's, and the bare levels the strained film's.", "hse06_gap_eV": 5.55, "r2scan_rvv10_gap_without_spin_orbit_coupling_eV": 4.49, "spin_orbit_coupling_included": true, "bare_ionisation_energy_eV": 6.64, "bare_electron_affinity_eV": 1.09}, "fit": "1 cell of La₂Zr₂O₇(110) on 4 of ZnS(110), with [1-10] along [1-10], in 81.6 Å² and 190 atoms; the film is strained by −0.4% and −0.4% in the plane and +0.5% along its normal", "values": {"valence_offset_eV": -1.49, "conduction_offset_eV": 0.65, "work_of_separation_J_per_m2": 0.77, "shortest_distance_across_A": 1.97, "interface_dipole_eV": -1.65, "alignment": "straddling (type I), with the lower conduction edge in ZnS and the higher valence edge in ZnS"}, "standard_errors": {}, "definitions": {"valence_offset_eV": "The film's valence edge less the substrate's.", "conduction_offset_eV": "The film's conduction edge less the substrate's.", "work_of_separation_J_per_m2": "The energy to part the interface into two relaxed slabs, with the film still strained.", "shortest_distance_across_A": "The shortest distance between an atom of the substrate and one of the film.", "interface_dipole_eV": "How far joining raises the film's levels against the substrate's, from where a common vacuum level puts them."}, "search": ["the learned potential PET-MAD, with D3's dispersion, relaxed 32 placings, and has a work of separation of 0.76 J/m² for this one", "ZnS ends, before relaxing and in one cell of its face, in ZnS, ZnS at 1.9 Å", "La₂Zr₂O₇ ends, before relaxing and in one cell of its face, in O₂, LaZr at 0.3 Å, O₂ at 0.7 Å, La₂Zr₂O₆ at 2.2 Å (the cut goes through a plane of O₄, and leaves it partly filled, with O₂)"], "other_endings": [], "bonding": "shortest distance across 1.97 Å (O–Zn, the film's atom first); contacts within 1.17 times their covalent radii and 0.7 Å of both atoms' shortest: O–Zn 2.5 per nm² at 1.97 Å, La–S 1.2 per nm² at 2.90 Å, Zr–S 1.2 per nm² at 2.91 Å", "structure": {"cell_A": [[7.595, 0.0, 0.0], [0.0, 10.741, 0.0], [0.0, 0.0, 51.84]], "symbols": "Zn S Zn S Zn S Zn S Zn S Zn S Zn S Zn S Zn S Zn S Zn S Zn S Zn S Zn S Zn S Zn S Zn S Zn S Zn S Zn S Zn S Zn S Zn S Zn S Zn S Zn S Zn S Zn S Zn S Zn S Zn S Zn S Zn S Zn S Zn S Zn S Zn S Zn S Zn S Zn S O O La Zr O O La La Zr Zr O O O O O O O O O O La La Zr Zr O O O O La La Zr Zr O O O O O O O O O O La La Zr Zr O O O O La La Zr Zr O O O O O O O O O O La La Zr Zr O O O O La La Zr Zr O O O O O O O O O O La La Zr Zr O O O O La La Zr Zr O O O O O O O O La Zr O O", "substrate_atoms": 80, "positions_from_the_learned_potential_A": [[1.9, 3.07, 7.19], [3.8, 4.12, 6.62], [0.0, 10.74, 8.56], [1.9, 1.34, 8.67], [1.9, 2.7, 10.57], [0.0, 4.05, 10.52], [3.8, 5.37, 12.44], [1.9, 1.34, 12.44], [1.9, 2.69, 14.34], [3.8, 4.03, 14.34], [0.0, 0.0, 16.24], [1.9, 1.34, 16.24], [1.9, 2.69, 18.14], [0.0, 4.03, 18.14], [0.01, 10.74, 20.0], [1.9, 1.36, 20.04], [1.9, 2.82, 21.86], [0.0, 4.12, 22.01], [7.53, 0.27, 23.24], [1.9, 1.26, 23.65], [1.9, 8.44, 7.19], [3.8, 9.49, 6.62], [0.0, 5.37, 8.56], [1.9, 6.71, 8.67], [1.9, 8.07, 10.57], [0.0, 9.42, 10.52], [3.8, 10.74, 12.44], [1.9, 6.71, 12.44], [1.9, 8.06, 14.34], [3.8, 9.4, 14.34], [0.0, 5.37, 16.24], [1.9, 6.71, 16.24], [1.9, 8.06, 18.14], [0.0, 9.4, 18.14], [0.01, 5.38, 20.04], [1.9, 6.73, 20.08], [1.9, 7.9, 22.13], [0.01, 9.29, 21.85], [7.54, 5.56, 23.93], [1.91, 6.78, 24.13], [5.69, 3.07, 7.19], [7.59, 4.12, 6.62], [3.8, 10.74, 8.56], [5.7, 1.34, 8.67], [5.7, 2.7, 10.57], [3.8, 4.05, 10.52], [0.0, 5.37, 12.44], [5.7, 1.34, 12.44], [5.7, 2.69, 14.34], [0.0, 4.03, 14.34], [3.8, 0.0, 16.24], [5.7, 1.34, 16.24], [5.7, 2.69, 18.14], [3.8, 4.03, 18.14], [3.79, 10.74, 20.0], [5.7, 1.35, 20.05], [5.7, 2.82, 21.85], [3.8, 4.12, 22.01], [3.87, 0.27, 23.24], [5.7, 1.45, 23.77], [5.69, 8.44, 7.19], [7.59, 9.49, 6.62], [3.8, 5.37, 8.56], [5.7, 6.71, 8.67], [5.7, 8.07, 10.57], [3.8, 9.42, 10.52], [0.0, 10.74, 12.44], [5.7, 6.71, 12.44], [5.7, 8.06, 14.34], [0.0, 9.4, 14.34], [3.8, 5.37, 16.24], [5.7, 6.71, 16.24], [5.7, 8.06, 18.14], [3.8, 9.4, 18.14], [3.79, 5.38, 20.04], [5.7, 6.7, 20.04], [5.7, 7.93, 22.02], [3.8, 9.29, 21.85], [3.87, 5.56, 23.93], [5.7, 6.94, 24.04], [4.01, 4.53, 45.21], [7.41, 4.53, 45.22], [1.91, 3.04, 44.99], [5.71, 3.41, 44.89], [7.2, 1.88, 44.65], [4.23, 1.88, 44.65], [0.04, 5.92, 43.2], [3.79, 5.92, 43.21], [7.51, 0.68, 43.04], [3.91, 0.68, 43.04], [1.91, 4.31, 43.17], [5.71, 7.11, 43.07], [5.71, 10.48, 43.12], [1.92, 1.17, 43.36], [5.72, 4.1, 43.05], [1.91, 7.43, 43.12], [7.3, 1.92, 41.51], [0.36, 9.93, 41.64], [3.47, 9.92, 41.65], [4.12, 1.91, 41.51], [5.71, 8.58, 41.35], [1.91, 3.35, 41.12], [5.71, 3.3, 41.14], [1.92, 8.52, 41.34], [4.12, 4.55, 40.87], [3.48, 7.26, 40.85], [0.34, 7.25, 40.85], [7.31, 4.55, 40.87], [3.81, 0.54, 39.31], [0.01, 0.54, 39.31], [3.81, 5.91, 39.31], [0.02, 5.91, 39.31], [5.71, 9.93, 39.31], [1.91, 1.89, 39.31], [1.91, 5.04, 39.3], [5.71, 6.78, 39.31], [1.92, 9.46, 39.31], [5.71, 2.36, 39.3], [3.49, 7.25, 37.72], [4.14, 4.57, 37.72], [7.29, 4.57, 37.72], [0.33, 7.25, 37.71], [1.91, 3.22, 37.39], [5.71, 8.59, 37.39], [1.91, 8.59, 37.39], [5.71, 3.22, 37.39], [0.34, 9.94, 37.07], [7.29, 1.88, 37.07], [4.13, 1.88, 37.07], [3.49, 9.94, 37.06], [0.02, 5.91, 35.48], [3.81, 5.91, 35.48], [0.02, 0.54, 35.48], [3.81, 0.54, 35.48], [1.92, 4.56, 35.48], [5.71, 7.26, 35.48], [5.71, 10.41, 35.47], [1.91, 1.41, 35.48], [5.71, 4.09, 35.48], [1.91, 7.73, 35.47], [7.29, 1.88, 33.89], [0.34, 9.94, 33.89], [3.49, 9.94, 33.89], [4.13, 1.88, 33.88], [5.71, 8.59, 33.56], [1.91, 3.22, 33.56], [5.71, 3.22, 33.56], [1.92, 8.59, 33.56], [4.13, 4.57, 33.24], [3.49, 7.25, 33.24], [0.34, 7.25, 33.24], [7.29, 4.57, 33.23], [3.81, 0.54, 31.65], [0.01, 0.54, 31.65], [3.81, 5.91, 31.64], [0.02, 5.91, 31.65], [5.71, 9.93, 31.65], [1.91, 1.89, 31.64], [1.91, 5.04, 31.64], [5.71, 6.78, 31.65], [1.92, 9.46, 31.65], [5.71, 2.36, 31.64], [3.47, 7.22, 30.09], [4.14, 4.54, 30.1], [7.29, 4.54, 30.09], [0.35, 7.22, 30.09], [1.91, 3.41, 29.84], [5.71, 8.53, 29.65], [1.91, 8.51, 29.64], [5.71, 3.3, 29.77], [0.32, 9.89, 29.4], [7.34, 1.9, 29.45], [4.09, 1.89, 29.45], [3.51, 9.89, 29.4], [0.06, 5.99, 27.61], [3.76, 6.0, 27.61], [7.52, 0.6, 27.97], [3.9, 0.6, 27.97], [1.91, 4.42, 27.79], [5.71, 7.1, 27.89], [5.71, 10.41, 27.81], [1.92, 0.88, 27.52], [5.71, 4.11, 27.83], [1.91, 7.49, 27.83], [7.24, 1.94, 26.48], [4.18, 1.94, 26.48], [1.92, 2.92, 25.99], [5.71, 3.28, 26.02], [4.02, 4.47, 25.57], [7.4, 4.48, 25.57]], "relaxed_positions_A": [[1.9, 3.07, 7.19], [3.8, 4.12, 6.62], [0.0, 10.74, 8.56], [1.9, 1.34, 8.67], [1.9, 2.7, 10.57], [0.0, 4.05, 10.52], [3.8, 5.37, 12.44], [1.9, 1.34, 12.44], [1.9, 2.69, 14.34], [3.8, 4.03, 14.34], [0.0, 0.0, 16.24], [1.9, 1.34, 16.24], [1.9, 2.69, 18.14], [0.0, 4.03, 18.14], [0.01, 10.74, 20.01], [1.9, 1.37, 20.04], [1.9, 2.81, 21.88], [0.01, 4.12, 22.02], [7.52, 0.27, 23.27], [1.9, 1.26, 23.67], [1.9, 8.44, 7.19], [3.8, 9.49, 6.62], [0.0, 5.37, 8.56], [1.9, 6.71, 8.67], [1.9, 8.07, 10.57], [0.0, 9.42, 10.52], [3.8, 10.74, 12.44], [1.9, 6.71, 12.44], [1.9, 8.06, 14.34], [3.8, 9.4, 14.34], [0.0, 5.37, 16.24], [1.9, 6.71, 16.24], [1.9, 8.06, 18.14], [0.0, 9.4, 18.14], [0.01, 5.38, 20.05], [1.9, 6.73, 20.06], [1.9, 7.92, 22.11], [0.0, 9.31, 21.85], [7.55, 5.58, 23.97], [1.91, 6.8, 24.09], [5.69, 3.07, 7.19], [7.59, 4.12, 6.62], [3.8, 10.74, 8.56], [5.7, 1.34, 8.67], [5.7, 2.7, 10.57], [3.8, 4.05, 10.52], [0.0, 5.37, 12.44], [5.7, 1.34, 12.44], [5.7, 2.69, 14.34], [0.0, 4.03, 14.34], [3.8, 0.0, 16.24], [5.7, 1.34, 16.24], [5.7, 2.69, 18.14], [3.8, 4.03, 18.14], [3.79, 10.74, 20.01], [5.7, 1.36, 20.04], [5.7, 2.82, 21.87], [3.8, 4.12, 22.02], [3.88, 0.27, 23.27], [5.7, 1.46, 23.8], [5.69, 8.44, 7.19], [7.59, 9.49, 6.62], [3.8, 5.37, 8.56], [5.7, 6.71, 8.67], [5.7, 8.07, 10.57], [3.8, 9.42, 10.52], [0.0, 10.74, 12.44], [5.7, 6.71, 12.44], [5.7, 8.06, 14.34], [0.0, 9.4, 14.34], [3.8, 5.37, 16.24], [5.7, 6.71, 16.24], [5.7, 8.06, 18.14], [3.8, 9.4, 18.14], [3.79, 5.38, 20.05], [5.7, 6.7, 20.03], [5.7, 7.93, 22.01], [3.8, 9.31, 21.85], [3.86, 5.58, 23.97], [5.7, 6.94, 24.02], [4.01, 4.52, 45.26], [7.41, 4.52, 45.26], [1.91, 3.04, 45.04], [5.71, 3.41, 44.93], [7.19, 1.87, 44.7], [4.22, 1.87, 44.7], [0.03, 5.91, 43.25], [3.78, 5.91, 43.26], [7.51, 0.67, 43.09], [3.91, 0.68, 43.09], [1.91, 4.31, 43.22], [5.71, 7.1, 43.12], [5.71, 10.47, 43.17], [1.91, 1.17, 43.41], [5.71, 4.09, 43.1], [1.91, 7.43, 43.17], [7.3, 1.91, 41.56], [0.35, 9.92, 41.69], [3.47, 9.92, 41.69], [4.11, 1.91, 41.56], [5.71, 8.58, 41.4], [1.91, 3.35, 41.17], [5.71, 3.29, 41.19], [1.91, 8.52, 41.39], [4.11, 4.55, 40.92], [3.48, 7.25, 40.89], [0.34, 7.25, 40.9], [7.3, 4.55, 40.92], [3.81, 0.53, 39.35], [0.01, 0.54, 39.36], [3.81, 5.9, 39.35], [0.01, 5.91, 39.35], [5.71, 9.93, 39.36], [1.91, 1.88, 39.35], [1.91, 5.04, 39.35], [5.71, 6.78, 39.36], [1.91, 9.45, 39.36], [5.71, 2.36, 39.35], [3.49, 7.25, 37.76], [4.13, 4.57, 37.77], [7.28, 4.56, 37.77], [0.33, 7.24, 37.76], [1.91, 3.22, 37.44], [5.71, 8.59, 37.44], [1.91, 8.59, 37.44], [5.71, 3.22, 37.44], [0.33, 9.94, 37.12], [7.29, 1.88, 37.11], [4.13, 1.88, 37.11], [3.49, 9.93, 37.11], [0.01, 5.9, 35.52], [3.81, 5.91, 35.53], [0.01, 0.53, 35.52], [3.81, 0.54, 35.52], [1.91, 4.56, 35.53], [5.71, 7.25, 35.52], [5.71, 10.41, 35.52], [1.91, 1.4, 35.53], [5.71, 4.08, 35.52], [1.91, 7.73, 35.52], [7.28, 1.88, 33.93], [0.34, 9.94, 33.93], [3.49, 9.94, 33.94], [4.13, 1.87, 33.93], [5.71, 8.59, 33.61], [1.91, 3.22, 33.61], [5.71, 3.22, 33.61], [1.91, 8.59, 33.61], [4.13, 4.56, 33.29], [3.49, 7.25, 33.28], [0.33, 7.25, 33.28], [7.29, 4.56, 33.28], [3.81, 0.53, 31.69], [0.01, 0.54, 31.7], [3.81, 5.9, 31.69], [0.01, 5.91, 31.69], [5.71, 9.93, 31.7], [1.91, 1.88, 31.69], [1.91, 5.04, 31.69], [5.71, 6.78, 31.7], [1.91, 9.45, 31.69], [5.71, 2.36, 31.69], [3.48, 7.23, 30.13], [4.13, 4.55, 30.12], [7.28, 4.55, 30.12], [0.34, 7.23, 30.13], [1.91, 3.37, 29.88], [5.71, 8.55, 29.7], [1.91, 8.52, 29.69], [5.71, 3.29, 29.82], [0.32, 9.9, 29.44], [7.33, 1.9, 29.49], [4.08, 1.9, 29.49], [3.5, 9.9, 29.44], [0.05, 5.97, 27.75], [3.77, 5.97, 27.75], [7.52, 0.6, 28.0], [3.9, 0.6, 28.0], [1.91, 4.4, 27.84], [5.71, 7.1, 27.94], [5.71, 10.43, 27.84], [1.91, 0.94, 27.57], [5.71, 4.1, 27.87], [1.91, 7.48, 27.89], [7.23, 1.94, 26.5], [4.18, 1.94, 26.5], [1.91, 2.95, 26.03], [5.71, 3.29, 26.05], [4.01, 4.48, 25.6], [7.4, 4.48, 25.6]], "largest_force_eV_per_A": 0.054}, "notes_on_the_results": {"warnings": ["La₂Zr₂O₇'s bare levels, and so the dipole, are those of its partly filled plane, and may be far from a real surface's. So may the line-up, where the crystals hardly bond."]}, "run_times": ["structure search with the learned potential PET-MAD and D3 (190 atoms): 553 s on 16 vCPUs (AMD EPYC).", "r²SCAN+rVV10 potentials and edges of a bulk crystal in our DFT code, 2 runs (2 to 22 atoms): 4 to 9 s each on 16 vCPUs (AMD EPYC).", "HSE06 band edges of a bulk crystal in our DFT code (2 atoms): 9 s on 16 vCPUs (Intel Xeon).", "HSE06 band edges of a bulk crystal in our DFT code (22 atoms): 13 s on 60 vCPUs (AMD EPYC).", "r²SCAN+rVV10 relaxation of a slab in our DFT code, 3 runs (80 to 190 atoms): 36 to 563 s each on 16 vCPUs (AMD EPYC, Intel Xeon).", "r²SCAN+rVV10 single point of a slab in our DFT code, 3 runs (80 to 190 atoms): 35 to 295 s each on 16 vCPUs (AMD EPYC)."]}